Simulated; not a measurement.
{"formula": "Sc3CS2", "space_group": "C2/m", "property": "Bader charges", "method": {"name": "r²SCAN, with Bader's analysis of the density", "program": "our DFT code", "known_error": "In our tests on over 100 crystals, our DFT code's and VASP's mean charges of an element differed by 0.01 e in the median, and by about 0.3 e at most, in perchlorates, where our DFT code's match a calculation with all the electrons."}, "notes": ["Sites are numbered by element in the order of the structure's list, and are given only where an element's atoms differ by 0.05 e or more.", "A Bader charge is not an oxidation state: in a salt it's usually smaller, and in an alloy it also counts how the atoms share the space.", "Our own script averages the atoms' charges, and gives any maximum of the density on a bond between two like atoms of a non-metal or metalloid to those atoms.", "Electrons between the atoms, as in an electride, count as an atom's unless the density has a maximum there."], "caution": "The crystal's structure or ground state is in some doubt; see the notes after the results.", "structure": {"cell": {"a": 6.132, "b": 10.614, "c": 6.268, "beta": 109.12}, "sites": [["Sc", "4i", 0.2889, 0, 0.7847], ["Sc", "8j", 0.2466, 0.3194, 0.7825], ["C", "4g", 0, 0.3328, 0], ["S", "2a", 0, 0, 0], ["S", "2d", 0, 0.5, 0.5], ["S", "4h", 0, 0.1606, 0.5]], "relaxed_in": "r²SCAN", "starting_structure": "a guess, made by putting other elements into another crystal's structure, and relaxing or resizing it with learned potentials"}, "values": {"mean_charges_e": {"Sc": 1.72, "C": -2.24, "S": -1.47}, "charges_of_unlike_sites_e": {"S1": -1.51, "S2": -1.45, "S3": -1.45}, "mean_basin_volumes_Å3": {"Sc": 10.1, "C": 18.7, "S": 23.7}}, "ground_state": {"method": "r²SCAN", "program": "our DFT code", "energy_above_hull_meV_per_atom": 0, "magnetic_order": "none"}, "notes_on_the_results": {"notes": ["The remaining notes are on the crystal's structure and ground state.", "Learned potentials relaxed some other structures of this formula and put them higher, and DFT didn't calculate them, so one may still be lower."]}, "run_times": {"this_property": ["Our DFT code, r²SCAN single point with Bader charges (12 atoms, 8×8×8 k-mesh): 12 s on 16 vCPUs (AMD EPYC)."]}}